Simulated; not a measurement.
{"title": "Diffusion of Cl through TiN, as an interstitial", "series": ["Cl in conducting nitrides, between the sites", "Light impurities in TiN, between the sites"], "method": "Plane-wave PAW DFT in VASP 6.6.1, in a neutral periodic cell of the ideal crystal, of fixed size, with no spin–orbit coupling. The supercells have no spin, though PBEsol tested the guest's main structures for a moment. The learned potentials PET-OMat-S 1.0 and PET-MAD-S 1.6 proposed structures and shaped the optimiser's steps, and give none of the values. r²SCAN relaxed them with quicker settings: a coarse 2×2×2 k-mesh, a smearing of 0.2 eV, a cutoff of 400 eV, and softer PAW datasets, some with fewer semicore shells. Those also gave the guest's force constants, by central differences with the host held still. Its final energies are single points at 500 eV, with the recommended or harder datasets, on a 5×5×5 mesh in the coarse mesh's density (Harris's energy), extrapolated from a smearing of 0.1 eV to none. For those each structure was given any symmetry that it had within 0.1 Å, and stretched to those datasets' lattice, which was relaxed at 800 eV. r²SCAN+rVV10, PBEsol and RPBE gave single points at those structures on the coarse mesh, stretched to each one's own lattice (for r²SCAN+rVV10 only to first order, by the pressure), and take r²SCAN's correction for the mesh and its force constants. Each relaxed its own gases and elements.", "search": "Between them the potentials found 23 forms and tried 171 paths. r²SCAN's runs on those that could matter numbered 29 for single points, 3 for relaxations and 1 for searches for saddles. Each new saddle that converged was followed down to its ends. Twenty random cases were searched again, harder and from another seed but with the same potentials. They gave no path that was over 0.02 eV (1%) lower. The guest may push out a host atom that stays near, but the crystal has no other defect. In a real film, grain boundaries are often much faster than the lattice.", "definitions": "A migration barrier is the highest saddle of the lowest path found on which the guest can travel without end in those directions, over its lowest form. Directions are on the conventional cell's three axes. The diffusivity is a lone interstitial's, from harmonic transition-state theory for each hop found, summed over the crystal's network of them. It counts only the guest's own vibrations, and leaves out the host's, tunnelling, recrossing, expansion, melting and changes of phase. The theory fails where a barrier is under a few kT, and an error of 0.1 eV is 0.75 decades at 400 °C. The activation energy and D₀ are those of the tangent to ln D against 1/kT. The permeability is the interstitials' steady flux times a film's thickness, with 1 bar of each named gas on one side and no guest on the other. It assumes a dilute solution, surfaces in equilibrium with the gases, and that no compound of the guest forms, so under a reactive gas it's only a coefficient, to be scaled down to the guest's real activity. A relaxation volume is the defect's swelling of the crystal at a fixed shape: the rise in the cell's pressure times its volume, over the bulk modulus for an even scaling of the perfect crystal. A free crystal's can differ much where the crystal is anisotropic or its atoms shift under pressure, and a small one even in sign. The strain energy is roughly what the even swelling would release, and hasn't been taken off.", "known_errors": "We found no sound measurement for this sort of guest and host, so these values are unchecked. In tests, a still finer mesh moved barriers by up to 0.04 eV (3%) in eight cases, harder datasets at 600 eV by up to 0.01 eV (1%) in six, and a self-consistent density by as much in five. The fine mesh's own correction can be 0.2 eV (about 10%), so the path that the coarse one chose may not be quite the lowest. The cell's size wasn't tested. Relaxation volumes come from the coarse mesh, and were up to 12% off for five interstitials, and probably about 20% for copper's vacancy, though one doubtful test gave 50%. A hop that seemed to lie well under the highest had only one single point, which can miss its top.", "doubts": ["Some of these results are doubtful; see the notes after them."], "host": {"name": "TiN", "structure": "rock salt", "space_group": "Fm-3m (225)", "r²SCAN lattice constants, Å": [4.239, 4.239, 4.239], "r²SCAN bulk modulus, under a uniform stretch with no relaxation, GPa": 293, "supercell": "128 sites, about 12 Å or more from their images", "formation energy, eV per atom": {"r²SCAN": -1.93, "r²SCAN+rVV10": -2.02, "PBEsol": -1.93, "RPBE": -1.51}, "r²SCAN mean Bader charges, e": {"Ti": 1.81, "N": -1.81}}, "traps": "In r²SCAN, the N vacancy binds this guest by 7.02 eV. In r²SCAN, the Ti vacancy binds this guest by 2.65 eV. With vacancies in equilibrium, r²SCAN has at most about 10^-29 of the guests as interstitials at 400 °C. So a measured diffusivity would be that much lower, unless the guest moves faster with vacancies, which wasn't calculated. Such traps lower the effective diffusivity, but not the steady permeation by interstitials.", "values": {"migration barrier in all three dimensions, eV": {"static": {"r²SCAN": 2.76, "r²SCAN+rVV10": 2.79, "PBEsol": 2.85, "RPBE": 2.58}, "with zero-point energies": {"r²SCAN": 2.75, "r²SCAN+rVV10": 2.78, "PBEsol": 2.85, "RPBE": 2.58}}, "agreement": "r²SCAN, r²SCAN+rVV10, PBEsol and RPBE put the lowest static barrier from 2.58 to 2.85 eV, a spread of 10% of r²SCAN's value.", "diffusivity": {"log₁₀ D, with D in m²/s": {"100 °C": {"r²SCAN": -44.6, "r²SCAN+rVV10": -45.1, "PBEsol": -46.0, "RPBE": -42.3}, "400 °C": {"r²SCAN": -28.1, "r²SCAN+rVV10": -28.3, "PBEsol": -28.8, "RPBE": -26.8}, "800 °C": {"r²SCAN": -20.5, "r²SCAN+rVV10": -20.6, "PBEsol": -20.9, "RPBE": -19.7}}, "activation energy at 400 °C, eV": {"r²SCAN": 2.74, "r²SCAN+rVV10": 2.77, "PBEsol": 2.84, "RPBE": 2.57}, "log₁₀ D₀ at 400 °C, with D₀ in m²/s": {"r²SCAN": -7.6, "r²SCAN+rVV10": -7.6, "PBEsol": -7.5, "RPBE": -7.6}}, "log₁₀ of the permeability, in atoms m⁻¹ s⁻¹": {"under Cl₂": {"100 °C": {"r²SCAN": -134.3, "r²SCAN+rVV10": -134.1, "PBEsol": -132.3, "RPBE": -128.8}, "400 °C": {"r²SCAN": -66.7, "r²SCAN+rVV10": -66.5, "PBEsol": -65.5, "RPBE": -63.6}, "800 °C": {"r²SCAN": -35.3, "r²SCAN+rVV10": -35.2, "PBEsol": -34.6, "RPBE": -33.4}}, "under HCl and H₂": {"100 °C": {"r²SCAN": -147.6, "r²SCAN+rVV10": -147.3, "PBEsol": -145.1, "RPBE": -141.2}, "400 °C": {"r²SCAN": -74.2, "r²SCAN+rVV10": -74.0, "PBEsol": -72.8, "RPBE": -70.7}, "800 °C": {"r²SCAN": -40.1, "r²SCAN+rVV10": -40.0, "PBEsol": -39.3, "RPBE": -37.9}}}}, "the lowest form, in r²SCAN": {"form": "The guest is on a site of N, 0.1 Å from its centre. Site with no atom of its own within 0.7 Å: N (3.1 Å from the guest). An atom of N (2.4 Å from the guest) lies off the sites, or shares one. An atom of N (3.7 Å from the guest) lies off the sites, or shares one.", "guest's nearest atoms' distances, Å": {"Ti": [2.32, 2.32, 2.37, 2.37, 2.45, 2.45], "N": [2.35, 2.91, 2.95, 2.95, 2.95, 2.95]}, "guest's Bader charge, e": -0.82, "guest's Bader volume, Å³": 14.7, "quanta of the guest's vibrations, meV": [41, 44, 49], "relaxation volume, Å³": 23.0, "strain energy of the fixed cell, eV": 0.4, "atoms around the guest (x y z from it, Å)": "Ti 0.00 -2.32 -0.05; Ti 0.00 0.05 2.32; N 0.00 1.67 -1.67; Ti -2.36 0.08 -0.08; Ti 2.36 0.08 -0.08; Ti 0.00 -0.14 -2.45; Ti 0.00 2.45 0.14; N 0.00 -2.06 2.06; N 2.12 0.07 2.06; N 2.12 -2.06 -0.07; N -2.12 -2.06 -0.07; N -2.12 0.07 2.06; N 0.00 2.19 2.11; N 0.00 -2.11 -2.19; N -2.13 0.04 -2.20; N -2.13 2.20 -0.04; N 2.13 2.20 -0.04; N 2.13 0.04 -2.20"}, "the highest saddle for travel in all three dimensions, in r²SCAN": {"on a hop in which": "the guest moves 1.21 Å", "form": "The guest lies 1.17 Å from the nearest site, which is one of N. Site with no atom of its own within 0.7 Å: N (1.2 Å from the guest). An atom of N (2.0 Å from the guest) lies off the sites, or shares one.", "guest's nearest atoms' distances, Å": {"N": [2.02, 2.37, 2.37, 2.37], "Ti": [2.14, 2.14, 2.14, 2.35]}, "guest's Bader charge, e": -0.62, "guest's Bader volume, Å³": 12.5, "quanta of the guest's vibrations across the path, meV": [62, 62], "relaxation volume, Å³": 26.1, "strain energy of the fixed cell, eV": 0.51, "atoms around the guest (x y z from it, Å)": "N -1.17 -1.17 -1.17; Ti -0.82 -0.82 1.80; Ti -0.82 1.80 -0.82; Ti 1.80 -0.82 -0.82; Ti 1.36 1.36 1.36; N -0.78 1.58 1.58; N 1.58 -0.78 1.58; N 1.58 1.58 -0.78; Ti -2.93 -0.69 -0.69; Ti -0.69 -2.93 -0.69; Ti -0.69 -0.69 -2.93; N 1.45 -2.82 -0.68; N -2.82 1.45 -0.68; N 1.45 -0.68 -2.82; N -0.68 1.45 -2.82; N -2.82 -0.68 1.45; N -0.68 -2.82 1.45; Ti -2.79 1.45 1.45; Ti 1.45 -2.79 1.45; Ti 1.45 1.45 -2.79"}, "path": {"about": "These hops can be repeated without end, with any steps between forms that differ by under 0.35 Å, which are taken to have no barrier and aren't listed. Energies here are r²SCAN's with the quicker settings, which can be 0.1 eV or more off, over form A, which is the lowest. A form with no energy wasn't fully relaxed in DFT, and its shape may be a learned potential's.", "forms": {"A": {"energy, eV": 0.0, "form": "The guest is on a site of N, 0.1 Å from its centre. Site with no atom of its own within 0.7 Å: N (3.1 Å from the guest). An atom of N (2.4 Å from the guest) lies off the sites, or shares one. An atom of N (3.7 Å from the guest) lies off the sites, or shares one.", "guest's nearest atoms' distances, Å": {"Ti": [2.32, 2.32, 2.37, 2.37, 2.45, 2.45], "N": [2.35, 2.91, 2.95, 2.95, 2.95, 2.95]}}, "B": {"energy, eV": null, "form": "The guest is on a site of N, 0.35 Å from its centre. An atom of N (2.3 Å from the guest) lies off the sites, or shares one.", "guest's nearest atoms' distances, Å": {"Ti": [2.26, 2.26, 2.26, 2.52, 2.52, 2.52], "N": [2.27, 2.75, 2.75, 2.75]}}, "C": {"energy, eV": null, "form": "The guest is on a site of N, 0.62 Å from its centre. An atom of N (1.6 Å from the guest) lies off the sites, or shares one.", "guest's nearest atoms' distances, Å": {"N": [1.59]}}, "D": {"energy, eV": null, "form": "The guest lies 1.81 Å from the nearest site, which is one of Ti.", "guest's nearest atoms' distances, Å": {"Ti": [2.16, 2.17, 2.17, 2.17], "N": [2.21, 2.21, 2.21, 2.21]}}}, "hops": [{"from": "A", "to": "B", "top, eV": null, "note": "No saddle was shown to join these forms. The path is a learned potential's or a straight one, which DFT checked only by single points."}, {"from": "B", "to": "C", "top, eV": null, "note": "No saddle was shown to join these forms. The path is a learned potential's or a straight one, which DFT checked only by single points."}, {"from": "C", "to": "D", "in which": "the guest moves 1.21 Å", "top, eV": 2.75}, {"from": "D", "to": "C", "in which": "the guest moves 1.21 Å", "top, eV": 2.75}, {"from": "C", "to": "B", "top, eV": null, "note": "No saddle was shown to join these forms. The path is a learned potential's or a straight one, which DFT checked only by single points."}, {"from": "B", "to": "A", "top, eV": null, "note": "No saddle was shown to join these forms. The path is a learned potential's or a straight one, which DFT checked only by single points."}]}, "notes_on_the_results": {"doubts": ["The fixed cell holds 0.40 eV of strain with the lowest interstitial, and in a larger one its energy would probably be lower by half of that or more.", "The fixed cell holds 0.51 eV of strain with the highest saddle, and in a larger one its energy would probably be lower by half of that or more."]}, "run_times": ["a perfect crystal, relaxed in r²SCAN in VASP, 3 runs (2 atoms): 111 to 251 s each on 32 vCPUs (AMD EPYC).", "a perfect crystal, relaxed in PBEsol in VASP, 2 runs (2 atoms): 52 to 151 s each on 32 vCPUs (AMD EPYC).", "a perfect crystal, relaxed in RPBE in VASP, 2 runs (2 atoms): 71 to 138 s each on 32 vCPUs (AMD EPYC).", "a perfect crystal, relaxed in r²SCAN+rVV10 in VASP, 2 runs (2 atoms): 106 to 262 s each on 32 vCPUs (AMD EPYC).", "a reference gas, relaxed in r²SCAN in VASP, with its vibrations, 4 runs (2 atoms): 197 to 351 s each on 16 vCPUs (AMD EPYC).", "a reference gas, relaxed in PBEsol in VASP, with its vibrations, 4 runs (2 atoms): 118 to 195 s each on 16 vCPUs (AMD EPYC).", "a reference gas, relaxed in RPBE in VASP, with its vibrations, 4 runs (2 atoms): 90 to 185 s each on 16 vCPUs (AMD EPYC).", "a reference gas, relaxed in r²SCAN+rVV10 in VASP, with its vibrations, 4 runs (2 atoms): 550 to 1,448 s each on 16 vCPUs (AMD EPYC).", "single points in r²SCAN and r²SCAN+rVV10 in VASP, with Bader charges by critic2, and r²SCAN's levels on the fine mesh, 4 runs (128 to 129 atoms): 3,887 to 5,191 s each on 32 vCPUs (AMD EPYC).", "a PBEsol single point in VASP, on the coarse mesh, 4 runs (128 to 129 atoms): 877 to 1,415 s each on 16 vCPUs (AMD EPYC, Intel Xeon).", "a RPBE single point in VASP, on the coarse mesh, 4 runs (128 to 129 atoms): 1,160 to 1,518 s each on 16 vCPUs (AMD EPYC, Intel Xeon).", "a search for forms and paths with the learned potential PET-OMat-S 1.0, which only proposes structures (129 atoms): 4,585 s on 8 vCPUs (AMD EPYC).", "a search for forms and paths with the learned potential PET-MAD-S 1.6, which only proposes structures (129 atoms): 3,920 s on 8 vCPUs (AMD EPYC).", "the choice of the next runs, with any further paths from the learned potential PET-OMat-S 1.0, 4 runs: 4 to 10 s each on 4 vCPUs (AMD EPYC, Intel Xeon).", "a r²SCAN single point in VASP, to screen a proposed structure, 29 runs (129 atoms): 727 to 1,511 s each on 16 vCPUs (AMD EPYC, Intel Xeon).", "a r²SCAN relaxation in VASP, with the guest's force constants, 3 runs (129 atoms): 2,854 to 4,406 s each on 32 vCPUs (AMD EPYC).", "a r²SCAN search for a saddle in VASP, with the guest's force constants and a descent to its ends (129 atoms): 8,231 s on 32 vCPUs (AMD EPYC).", "PBEsol single points in VASP, with and without spin, 2 runs (129 atoms): 2,300 to 2,835 s each on 16 vCPUs (AMD EPYC, Intel Xeon)."]}